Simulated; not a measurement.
{"material": "Cm B₄C(010) on R-3m Ca₂AsI(10-14)", "family": "junctions of semiconductors and insulators", "design": {"substrate": "Ca2AsI", "film": "B4C", "fit": 1}, "method": "One abrupt interface between two stoichiometric slabs in vacuum, at 0 K, with the film strained to the substrate. Indices are on the axes of each space group's standard setting. Each crystal was relaxed beforehand in r²SCAN+rVV10 in VASP. The learned potential PET-MAD ranked its faces and endings, and with D3 chose the arrangement, and but for magnetic metals and some other magnets set the film's thinning and inner displacements and each slab's far face, which DFT holds as they are. r²SCAN+rVV10 in our DFT code (PAW, 480 eV, dipole correction) relaxed up to 6 Å on each side of the interface, and the same atoms of each slab alone, for up to three pairs of endings. The values are those of the pair with the highest work of separation less the cost of its two cuts, which is the potential's less what the bare slabs gain in DFT. That pair's bare film is then compared, by its shape, with a table, made once beforehand, of the substrates that this library's calculations relaxed for the same cut of its face. Here the most like of them lies clearly above the lowest in a cell that tiles this one, of those with no more paired anions. So the film is also started from that lowest slab, strained to fit, and relaxed and run in the same way as the search's. It ends 0.10 J/m² lower, so the work of separation, the film's bare levels and the dipole are that film's. The field that carries the film's band edges to the interface in the joined cell is still fitted with the search's own film. Band edges are those of the unstrained bulk crystals in HSE06, plus any spin–orbit shift, lined up by the atoms' potentials in each slab's middle, and followed to the interface along any field there. The spin–orbit shifts of Ca₂AsI are from r²SCAN in VASP.", "check_against_measurements": {"summary": "The valence offsets were compared with published measurements on 103 pairs, whatever face was measured, and the conduction offsets on 40, many of them derived from measured gaps. They were 0.91 and 0.93 eV off (root mean square). Half of the valence offsets were within 0.38 eV, but 19 missed by over 1 eV, and the worst by 3.9 eV. Sorted afterwards, those with a face that is said to be made neutral by a partly filled plane, or with a warning of a field, did no better than predicting no change, and those with a gap of over 6 eV were about 1.2 eV off. The work and the dipole are unchecked. About a fifth of the library was added after this comparison: most of its magnets, ordered alloys and semimetals, every crystal of over 24 atoms, and those with Pr, Nd or a noble gas.", "properties": {"valence offset": {"bar": "missed, with a mean error in a change of 0.92 eV, against a bar of 0.35 and 1.76 for predicting no change", "least_change_taken_as_resolved": "0.95 eV"}, "conduction offset": {"bar": "missed, with a mean error in a change of 0.70 eV, against a bar of 0.35 and 1.42 for predicting no change", "least_change_taken_as_resolved": "0.95 eV"}}}, "known_limit": "Our DFT code often warns that a k-mesh, which is shifted off Γ, lacks the crystal's symmetry. For 107 bulk crystals with that warning, the HSE06 gaps were within 0.1 eV of VASP's. Its effect on the slabs is untested.", "warnings": ["B₄C is a small ordered cell, which stands for a crystal whose mixed atoms are usually disordered. Its gap and band edges may differ from a random one's by a few tenths of an eV.", "Real boron carbide's gap is much narrower than any ordered cell's.", "Nothing tests how far the two crystals would react in time, or whether this interface could be grown. Other faces, endings or oxygen contents can give very different values."], "caution": "Some of these results are doubtful; see the notes after them.", "substrate": {"formula": "Ca2AsI", "space_group": "R-3m", "lattice_lengths_A": [4.372, 4.372, 22.211], "face": "(10-14)", "cells_in_the_ending": 1, "outer_planes_before_relaxing": "CaAsI, Ca at 0.5 Å", "on_the_relaxed_bare_face": "each element's outermost atom lies at a depth of 0.0 Å for I, 0.0 Å for Ca and 0.1 Å for As", "hse06_gap_eV": 2.1, "r2scan_rvv10_gap_without_spin_orbit_coupling_eV": 1.8, "spin_orbit_coupling_included": true, "bare_ionisation_energy_eV": 4.26, "bare_electron_affinity_eV": 2.16}, "film": {"formula": "B4C", "space_group": "Cm", "lattice_lengths_A": [8.747, 5.592, 5.041], "face": "(010)", "cells_in_the_ending": 1, "outer_planes_before_relaxing": "B₂, B₂ at 0.5 Å, B₄C₃ at 1.4 Å, B₂ at 2.3 Å", "on_the_relaxed_bare_face": "each element's outermost atom lies at a depth of 0.0 Å for B and 1.3 Å for C", "note": "The lattice lengths are the unstrained crystal's, and the bare levels the strained film's.", "hse06_gap_eV": 3.78, "r2scan_rvv10_gap_without_spin_orbit_coupling_eV": 3.19, "spin_orbit_coupling_included": false, "bare_ionisation_energy_eV": 6.6, "bare_electron_affinity_eV": 2.82}, "fit": "2 cells of B₄C(010) on 2 of Ca₂AsI(10-14), with [100] along [1-210], in 78.4 Å² and 228 atoms; the film is strained by +3.5% and −2.1% in the plane and −0.5% along its normal", "values": {"valence_offset_eV": -0.74, "conduction_offset_eV": 0.94, "work_of_separation_J_per_m2": 1.57, "shortest_distance_across_A": 1.97, "interface_dipole_eV": 1.6, "alignment": "straddling (type I), with the lower conduction edge in Ca₂AsI and the higher valence edge in Ca₂AsI"}, "standard_errors": {}, "definitions": {"valence_offset_eV": "The film's valence edge less the substrate's.", "conduction_offset_eV": "The film's conduction edge less the substrate's.", "work_of_separation_J_per_m2": "The energy to part the interface into two relaxed slabs, with the film still strained.", "shortest_distance_across_A": "The shortest distance between an atom of the substrate and one of the film.", "interface_dipole_eV": "How far joining raises the film's levels against the substrate's, from where a common vacuum level puts them."}, "search": ["the learned potential PET-MAD, with D3's dispersion, relaxed 32 placings of 2 pairs of endings, and has a work of separation of 1.67 J/m² for this one, against its own bare slabs", "Ca₂AsI ends, before relaxing and in one cell of its face, in CaAsI, Ca at 0.5 Å", "B₄C ends, before relaxing and in one cell of its face, in B₂, B₂ at 0.5 Å, B₄C₃ at 1.4 Å, B₂ at 2.3 Å"], "other_endings": ["with B₄C ending in B, B₂ at 0.5 Å, B at 1.0 Å, B₄C₃ at 1.9 Å (the cut goes through a plane of B₂, and leaves it partly filled, with B), the search's own cells rank 0.79 J/m² behind in the same DFT, and that pair was taken no further"], "bonding": "shortest distance across 1.97 Å (B–As, the film's atom first); contacts within 1.17 times their covalent radii and 0.7 Å of both atoms' shortest: B–As 3.8 per nm² at 1.97–2.19 Å, B–I 1.3 per nm² at 2.30 Å, C–Ca 5.1 per nm² at 2.48–2.68 Å, B–Ca 12.8 per nm² at 2.61–3.03 Å", "structure": {"cell_A": [[-8.744, 0.0, 0.0], [-4.372, -8.961, 0.0], [0.0, 0.0, 48.0]], "symbols": "Ca As I Ca Ca As I Ca Ca As I Ca Ca As I Ca Ca As I Ca Ca As I Ca Ca As I Ca Ca As I Ca Ca As I Ca Ca As I Ca Ca As I Ca Ca As I Ca B B B B B B B B C C C B B B B B B B B B B B B C C C B B B B B B B B B B B B C C C B B B B B B B B B B B B C C C B B B B B B B B B B B B C C C B B B B B B B B B B B B C C C B B B B B B B B B B B B C C C B B B B B B B B B B B B C C C B B B B B B B B B B B B C C C B B B B B B B B B B B B C C C B B B B B B B B B B B B C C C B B B B B B B B B B B B C C C B B B B", "substrate_atoms": 48, "positions_from_the_learned_potential_A": [[-8.75, -3.53, 6.8], [-6.56, -1.73, 6.83], [-6.56, -6.14, 6.77], [-4.38, -8.78, 7.08], [-6.56, -1.48, 9.74], [-4.37, -8.53, 9.96], [-4.37, -4.05, 10.01], [-6.56, -6.62, 10.16], [-8.74, -8.3, 12.85], [-6.56, -6.4, 13.08], [-6.56, -1.92, 13.08], [-4.37, -4.5, 13.31], [-6.56, -6.17, 15.98], [-4.37, -4.27, 16.21], [-4.37, -8.75, 16.21], [-6.56, -2.36, 16.44], [-8.74, -4.04, 19.11], [-6.55, -2.16, 19.35], [-6.6, -6.69, 19.33], [-4.48, -0.26, 19.43], [-6.51, -1.54, 24.05], [-4.06, -0.03, 23.52], [-4.47, -4.3, 22.23], [-6.55, -6.99, 22.6], [-4.38, -3.53, 6.8], [-2.19, -1.73, 6.83], [-10.93, -6.14, 6.77], [-8.75, -8.78, 7.08], [-2.19, -1.48, 9.74], [-8.75, -8.53, 9.96], [-8.74, -4.05, 10.01], [-10.93, -6.62, 10.16], [-4.37, -8.3, 12.85], [-10.93, -6.4, 13.08], [-2.19, -1.92, 13.08], [-8.74, -4.5, 13.31], [-10.93, -6.17, 15.98], [-8.74, -4.27, 16.21], [-8.74, -8.75, 16.21], [-2.19, -2.36, 16.44], [-4.38, -4.05, 19.09], [-2.2, -2.07, 19.29], [-10.9, -6.66, 19.38], [-8.64, -0.28, 19.65], [-2.32, -1.99, 22.12], [-4.39, -8.91, 22.57], [-8.33, -4.25, 22.6], [-3.77, -6.19, 24.54], [-3.92, -5.25, 41.23], [-4.03, -6.87, 41.23], [-11.4, -6.19, 40.7], [-5.28, -5.94, 40.68], [-2.96, -4.63, 39.94], [-11.92, -7.65, 39.92], [-4.98, -7.53, 39.95], [-9.46, -3.84, 40.19], [-4.71, -4.61, 39.9], [-8.15, -4.23, 39.83], [-2.03, -3.42, 39.84], [-5.46, -6.03, 38.98], [-11.24, -6.13, 38.98], [-8.28, -5.19, 38.61], [-1.87, -2.48, 38.61], [-4.06, -6.98, 38.49], [-3.91, -5.18, 38.48], [-9.08, -1.66, 38.05], [-9.81, -6.01, 38.04], [-0.84, -0.2, 37.15], [-9.73, -3.13, 37.16], [-2.76, -2.99, 37.16], [-5.1, -3.81, 37.08], [-9.11, -4.63, 37.15], [-3.76, -4.28, 37.15], [-4.28, -7.85, 37.15], [-9.82, -6.01, 36.25], [-9.07, -1.66, 36.25], [-3.91, -5.19, 35.8], [-4.07, -6.98, 35.8], [-1.88, -2.5, 35.73], [-8.28, -5.19, 35.72], [-11.25, -6.14, 35.28], [-5.45, -6.01, 35.27], [-3.01, -4.68, 34.37], [-11.93, -7.61, 34.37], [-4.96, -7.48, 34.37], [-9.49, -3.79, 34.37], [-4.72, -4.62, 34.37], [-8.15, -4.29, 34.37], [-2.1, -3.36, 34.37], [-5.45, -6.01, 33.47], [-11.25, -6.14, 33.46], [-8.28, -5.19, 33.02], [-1.88, -2.5, 33.01], [-4.07, -6.98, 32.94], [-3.91, -5.19, 32.93], [-9.06, -1.66, 32.5], [-9.82, -6.01, 32.49], [-0.83, -0.2, 31.59], [-9.74, -3.13, 31.59], [-2.77, -3.0, 31.59], [-5.12, -3.79, 31.59], [-9.09, -4.62, 31.59], [-3.78, -4.29, 31.59], [-4.29, -7.85, 31.59], [-9.82, -6.01, 30.69], [-9.07, -1.66, 30.68], [-3.91, -5.19, 30.24], [-4.07, -6.98, 30.23], [-1.88, -2.5, 30.16], [-8.28, -5.19, 30.15], [-11.25, -6.14, 29.71], [-5.45, -6.01, 29.71], [-3.03, -4.68, 28.8], [-11.91, -7.61, 28.81], [-4.95, -7.47, 28.81], [-9.49, -3.78, 28.83], [-4.74, -4.63, 28.8], [-8.15, -4.28, 28.8], [-2.11, -3.37, 28.79], [-5.44, -5.99, 27.91], [-11.27, -6.13, 27.9], [-8.29, -5.18, 27.46], [-1.91, -2.5, 27.45], [-4.07, -6.96, 27.36], [-3.9, -5.14, 27.33], [-9.07, -1.67, 27.04], [-9.84, -6.03, 26.93], [-0.83, -0.2, 26.09], [-9.75, -3.18, 26.03], [-2.77, -2.92, 25.9], [-5.14, -3.79, 25.79], [-9.13, -4.71, 26.02], [-3.79, -4.15, 26.05], [-4.23, -7.99, 26.16], [-9.78, -6.09, 25.21], [-8.98, -1.79, 25.38], [-1.66, -2.34, 24.63], [-8.34, -5.37, 24.64], [-6.1, -0.77, 41.23], [-6.22, -2.39, 41.23], [-4.84, -1.7, 40.7], [-7.47, -1.46, 40.68], [-5.15, -0.15, 39.94], [-5.36, -3.17, 39.92], [-7.17, -3.05, 39.95], [-7.28, -8.32, 40.19], [-6.9, -0.13, 39.9], [-5.96, -8.71, 39.83], [-8.58, -7.91, 39.84], [-7.65, -1.55, 38.98], [-4.68, -1.65, 38.98], [-1.72, -0.71, 38.61], [-8.43, -6.96, 38.61], [-6.25, -2.5, 38.49], [-6.1, -0.7, 38.48], [-6.9, -6.14, 38.05], [-3.25, -1.53, 38.04], [-7.4, -4.68, 37.15], [-7.54, -7.61, 37.16], [-9.31, -7.47, 37.16], [-11.66, -8.29, 37.08], [-2.55, -0.15, 37.15], [-10.32, -8.76, 37.15], [-6.46, -3.37, 37.15], [-3.26, -1.53, 36.25], [-6.88, -6.14, 36.25], [-6.09, -0.71, 35.8], [-6.25, -2.5, 35.8], [-8.44, -6.98, 35.73], [-1.72, -0.7, 35.72], [-4.69, -1.66, 35.28], [-7.63, -1.53, 35.27], [-5.2, -0.2, 34.37], [-5.37, -3.13, 34.37], [-7.15, -3.0, 34.37], [-7.3, -8.27, 34.37], [-6.91, -0.14, 34.37], [-5.97, -8.77, 34.37], [-8.66, -7.85, 34.37], [-7.63, -1.53, 33.47], [-4.69, -1.66, 33.46], [-1.72, -0.71, 33.02], [-8.44, -6.98, 33.01], [-6.25, -2.5, 32.94], [-6.09, -0.7, 32.93], [-6.88, -6.14, 32.5], [-3.26, -1.53, 32.49], [-7.39, -4.68, 31.59], [-7.56, -7.61, 31.59], [-9.33, -7.48, 31.59], [-11.67, -8.27, 31.59], [-2.53, -0.14, 31.59], [-10.34, -8.77, 31.59], [-6.47, -3.36, 31.59], [-3.26, -1.53, 30.69], [-6.88, -6.14, 30.68], [-6.09, -0.71, 30.24], [-6.25, -2.5, 30.23], [-8.44, -6.98, 30.16], [-1.72, -0.7, 30.15], [-4.69, -1.66, 29.71], [-7.63, -1.53, 29.71], [-5.21, -0.21, 28.81], [-5.36, -3.13, 28.79], [-7.13, -3.01, 28.8], [-7.29, -8.29, 28.85], [-6.92, -0.16, 28.82], [-5.94, -8.76, 28.83], [-8.65, -7.85, 28.83], [-7.63, -1.53, 27.95], [-4.7, -1.67, 27.88], [-1.75, -0.72, 27.52], [-8.43, -6.96, 27.51], [-6.27, -2.52, 27.34], [-6.1, -0.73, 27.38], [-6.88, -6.12, 26.94], [-3.26, -1.46, 26.9], [-7.37, -4.71, 25.98], [-7.49, -7.6, 26.15], [-9.32, -7.54, 26.1], [-11.64, -8.39, 25.94], [-2.49, -0.09, 26.19], [-10.3, -8.76, 26.14], [-6.49, -3.39, 26.0], [-2.94, -1.13, 25.07], [-6.9, -6.25, 25.16], [-8.39, -7.15, 24.69], [-0.62, -1.22, 23.96]], "relaxed_positions_A": [[-8.75, -3.53, 6.8], [-6.56, -1.73, 6.83], [-6.56, -6.14, 6.77], [-4.38, -8.78, 7.08], [-6.56, -1.48, 9.74], [-4.37, -8.53, 9.96], [-4.37, -4.05, 10.01], [-6.56, -6.62, 10.16], [-8.74, -8.3, 12.85], [-6.56, -6.4, 13.08], [-6.56, -1.92, 13.08], [-4.37, -4.5, 13.31], [-6.56, -6.17, 15.98], [-4.37, -4.27, 16.21], [-4.37, -8.75, 16.21], [-6.56, -2.36, 16.44], [-8.75, -4.03, 19.08], [-6.55, -2.17, 19.33], [-6.61, -6.7, 19.36], [-4.49, -0.27, 19.44], [-6.48, -1.5, 24.17], [-3.99, -0.0, 23.54], [-4.39, -4.34, 22.22], [-6.48, -6.98, 22.59], [-4.38, -3.53, 6.8], [-2.19, -1.73, 6.83], [-10.93, -6.14, 6.77], [-8.75, -8.78, 7.08], [-2.19, -1.48, 9.74], [-8.75, -8.53, 9.96], [-8.74, -4.05, 10.01], [-10.93, -6.62, 10.16], [-4.37, -8.3, 12.85], [-10.93, -6.4, 13.08], [-2.19, -1.92, 13.08], [-8.74, -4.5, 13.31], [-10.93, -6.17, 15.98], [-8.74, -4.27, 16.21], [-8.74, -8.75, 16.21], [-2.19, -2.36, 16.44], [-4.38, -4.04, 19.08], [-2.2, -2.06, 19.3], [-10.89, -6.65, 19.37], [-8.64, -0.29, 19.64], [-2.3, -1.96, 22.13], [-4.34, -8.92, 22.58], [-8.25, -4.28, 22.61], [-3.58, -6.16, 24.53], [-3.93, -5.24, 41.28], [-4.04, -6.86, 41.28], [-11.41, -6.17, 40.75], [-5.3, -5.93, 40.73], [-2.97, -4.62, 39.99], [-11.93, -7.64, 39.97], [-4.99, -7.52, 40.0], [-9.47, -3.83, 40.24], [-4.72, -4.59, 39.95], [-8.16, -4.22, 39.88], [-2.04, -3.41, 39.89], [-5.48, -6.02, 39.03], [-11.25, -6.12, 39.03], [-8.29, -5.18, 38.66], [-1.88, -2.47, 38.66], [-4.07, -6.97, 38.54], [-3.92, -5.17, 38.53], [-9.09, -1.64, 38.09], [-9.82, -6.0, 38.09], [-0.85, -0.19, 37.2], [-9.74, -3.12, 37.2], [-2.77, -2.98, 37.21], [-5.11, -3.79, 37.13], [-9.12, -4.62, 37.2], [-3.77, -4.27, 37.19], [-4.29, -7.84, 37.2], [-9.83, -6.0, 36.3], [-9.08, -1.65, 36.3], [-3.92, -5.18, 35.85], [-4.08, -6.97, 35.85], [-1.89, -2.49, 35.78], [-8.29, -5.17, 35.77], [-11.26, -6.13, 35.33], [-5.46, -6.0, 35.32], [-3.03, -4.67, 34.42], [-11.94, -7.6, 34.42], [-4.97, -7.47, 34.42], [-9.5, -3.77, 34.42], [-4.73, -4.61, 34.42], [-8.16, -4.28, 34.42], [-2.11, -3.35, 34.42], [-5.46, -6.0, 33.52], [-11.26, -6.13, 33.51], [-8.29, -5.18, 33.07], [-1.89, -2.49, 33.06], [-4.08, -6.97, 32.99], [-3.92, -5.17, 32.98], [-9.08, -1.65, 32.55], [-9.83, -6.0, 32.54], [-0.84, -0.19, 31.64], [-9.75, -3.12, 31.64], [-2.78, -2.99, 31.64], [-5.13, -3.77, 31.64], [-9.1, -4.61, 31.64], [-3.79, -4.28, 31.64], [-4.3, -7.83, 31.64], [-9.83, -6.0, 30.74], [-9.08, -1.65, 30.73], [-3.92, -5.18, 30.29], [-4.08, -6.97, 30.28], [-1.89, -2.49, 30.21], [-8.29, -5.17, 30.2], [-11.26, -6.13, 29.76], [-5.46, -6.0, 29.76], [-3.04, -4.67, 28.84], [-11.92, -7.6, 28.85], [-4.96, -7.45, 28.85], [-9.51, -3.76, 28.85], [-4.76, -4.63, 28.86], [-8.16, -4.26, 28.86], [-2.13, -3.36, 28.84], [-5.45, -5.97, 27.96], [-11.28, -6.13, 27.94], [-8.28, -5.16, 27.52], [-1.91, -2.5, 27.48], [-4.09, -6.95, 27.39], [-3.91, -5.13, 27.35], [-9.06, -1.66, 27.07], [-9.83, -5.99, 26.97], [-0.85, -0.17, 26.13], [-9.75, -3.14, 26.09], [-2.77, -2.94, 25.91], [-5.14, -3.79, 25.84], [-9.1, -4.65, 26.07], [-3.78, -4.18, 26.06], [-4.29, -7.91, 26.13], [-9.7, -6.05, 25.25], [-8.98, -1.75, 25.41], [-1.62, -2.34, 24.64], [-8.31, -5.34, 24.65], [-6.11, -0.76, 41.28], [-6.23, -2.38, 41.28], [-4.86, -1.69, 40.75], [-7.48, -1.45, 40.73], [-5.16, -0.14, 39.99], [-5.37, -3.16, 39.97], [-7.18, -3.04, 40.0], [-7.29, -8.31, 40.24], [-6.91, -0.11, 39.95], [-5.97, -8.7, 39.88], [-8.6, -7.89, 39.89], [-7.66, -1.54, 39.03], [-4.69, -1.64, 39.03], [-1.73, -0.7, 38.66], [-8.44, -6.95, 38.66], [-6.26, -2.49, 38.54], [-6.11, -0.69, 38.53], [-6.91, -6.12, 38.09], [-3.26, -1.52, 38.09], [-7.41, -4.67, 37.2], [-7.55, -7.6, 37.2], [-9.32, -7.46, 37.21], [-11.67, -8.27, 37.13], [-2.56, -0.14, 37.2], [-10.33, -8.75, 37.19], [-6.47, -3.36, 37.2], [-3.27, -1.51, 36.3], [-6.89, -6.13, 36.3], [-6.1, -0.7, 35.85], [-6.26, -2.49, 35.85], [-8.45, -6.97, 35.78], [-1.73, -0.69, 35.77], [-4.7, -1.65, 35.33], [-7.64, -1.51, 35.32], [-5.21, -0.19, 34.42], [-5.38, -3.12, 34.42], [-7.16, -2.99, 34.42], [-7.31, -8.25, 34.42], [-6.92, -0.13, 34.42], [-5.98, -8.76, 34.42], [-8.67, -7.83, 34.42], [-7.64, -1.51, 33.52], [-4.7, -1.65, 33.51], [-1.73, -0.7, 33.07], [-8.45, -6.97, 33.06], [-6.26, -2.49, 32.99], [-6.1, -0.69, 32.98], [-6.89, -6.13, 32.55], [-3.27, -1.51, 32.54], [-7.4, -4.67, 31.64], [-7.57, -7.6, 31.64], [-9.34, -7.47, 31.64], [-11.68, -8.25, 31.64], [-2.54, -0.13, 31.64], [-10.35, -8.76, 31.64], [-6.48, -3.35, 31.64], [-3.27, -1.51, 30.74], [-6.89, -6.13, 30.73], [-6.1, -0.7, 30.29], [-6.26, -2.49, 30.28], [-8.45, -6.97, 30.21], [-1.73, -0.69, 30.2], [-4.7, -1.65, 29.76], [-7.64, -1.51, 29.76], [-5.22, -0.2, 28.85], [-5.37, -3.12, 28.84], [-7.14, -2.98, 28.85], [-7.31, -8.27, 28.88], [-6.95, -0.15, 28.87], [-5.96, -8.74, 28.88], [-8.67, -7.84, 28.88], [-7.63, -1.51, 27.99], [-4.71, -1.66, 27.93], [-1.75, -0.71, 27.57], [-8.46, -6.96, 27.55], [-6.26, -2.5, 27.39], [-6.11, -0.72, 27.41], [-6.9, -6.12, 27.01], [-3.26, -1.47, 26.96], [-7.35, -4.65, 26.04], [-7.53, -7.62, 26.22], [-9.34, -7.54, 26.14], [-11.69, -8.39, 25.98], [-2.52, -0.09, 26.25], [-10.34, -8.74, 26.15], [-6.48, -3.36, 26.03], [-2.91, -1.09, 25.1], [-6.94, -6.24, 25.27], [-8.36, -7.13, 24.72], [-0.56, -1.25, 23.95]], "largest_force_eV_per_A": 0.035}, "notes_on_the_results": {"warnings": ["The slab of B₄C carries a field, by which its levels are put 0.16 eV higher at the interface than in its middle. The values are less sure for that.", "Alone, the slab of B₄C has states deep in its gap, as a face that isn't fully reconstructed does. Its bare levels, the dipole and the work may therefore be far from a real surface's, and so may the line-up where the crystals hardly bond.", "The joined cell has rearranged, moving an atom of Ca in Ca₂AsI by 2.5 Å and an atom of B in B₄C by 1.5 Å, and another search could end elsewhere.", "The crystals have begun to react or mix, and the values include that. These atoms have lost at least half of their shortest bonds to their own crystal, and are bonded to the other: 1 Ca of Ca₂AsI (from As to C) and 1 B of B₄C (from B to As).", "Alone, the slab of B₄C has rearranged, moving an atom of B by 2.0 Å. Its bare levels are that slab's, and the work is measured against it.", "The joined cell is the search's own, and wasn't started again from the lower bare film, so it may not be the lowest. A lower one would have a higher work, and could have another line-up and dipole.", "The comparison with measurements had each search's own bare slabs and joined cell, so it doesn't test a work that is found this way."]}, "run_times": ["structure search with the learned potential PET-MAD and D3 (228 atoms): 1,234 s on 16 vCPUs (AMD EPYC).", "r²SCAN+rVV10 potentials and edges of a bulk crystal in our DFT code, 2 runs (4 to 15 atoms): 5 to 8 s each on 16 vCPUs (AMD EPYC).", "HSE06 band edges of a bulk crystal in our DFT code, 2 runs (4 to 15 atoms): 6 to 9 s each on 16 vCPUs (AMD EPYC).", "r²SCAN+rVV10 relaxation of a slab in our DFT code, 5 runs (48 to 228 atoms): 26 to 1,331 s each on 16 vCPUs (Intel Xeon).", "r²SCAN+rVV10 single point of a slab in our DFT code, 5 runs (48 to 228 atoms): 73 to 451 s each on 16 vCPUs (Intel Xeon).", "r²SCAN+rVV10 relaxation of the film that starts from the table's slab in our DFT code (180 atoms): 263 s on 16 vCPUs (Intel Xeon).", "r²SCAN+rVV10 single point of the film that starts from the table's slab in our DFT code (180 atoms): 180 s on 16 vCPUs (Intel Xeon).", "HSE06 band edges of Ca₂AsI, at listed points and over the zone, in our DFT code (4 atoms): 11 s on 16 vCPUs (Intel Xeon).", "HSE06 band edges of B₄C, at listed points and over the zone, in our DFT code (15 atoms): 14 s on 16 vCPUs (AMD EPYC)."]}